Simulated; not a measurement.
{"formula": "FrTaF6", "space_group": "R-3", "property": "effective masses", "method": {"name": "r²SCAN without spin–orbit coupling or phonons, as the bare bands' conductivity masses, averaged over each edge's carriers at 300 K", "program": "The DFT code and BoltzTraP2 26.3.1"}, "notes": ["A carrier's mass is the harmonic mean over directions.", "The distance to the next band is the least at one k-point, among the states within 0.1 eV of the edge.", "Spin–orbit coupling on its heavy atoms can change the masses markedly.", "Coordinates of k are in the reciprocal axes of the conventional cell.", "The remaining notes are on the crystal's structure and ground state.", "Nearly all the compounds of Fr from which the hull is built are copies of like elements' compounds, so a missing competing phase is likelier than usual.", "The gap of a halide in r²SCAN is typically 25 to 35% too narrow, by our tests.", "With spin–orbit coupling a gap in r²SCAN is usually too narrow, so it needn't be nearer the real one than the gap without."], "caution": "Some of these results are doubtful; see the notes after them.", "structure": {"cell": {"a": 7.99, "c": 8.283}, "sites": [["Fr", "3a", 0, 0, 0], ["Ta", "3b", 0, 0, 0.5], ["F", "18f", 0.0471, 0.2127, 0.635]], "relaxed_in": "r²SCAN", "starting_structure": "a guess, made by putting other elements into another crystal's structure, with its cell estimated from like compounds, by learned potentials and a fit to DFT's volumes"}, "values": {"electron_mass_mₑ": 26, "electron_masses_by_direction_mₑ": {"in the ab plane": 26, "along c": 28}, "electron_density_of_states_mass_mₑ": 25, "effective_density_of_conduction_states_at_300_K_per_cm3": 3.2e+21, "conduction_bottom_at": "zone-boundary point k = (0.5, 0.5, 0)", "distance_to_the_next_conduction_band_eV": 0.0, "hole_mass_mₑ": 18, "hole_masses_by_direction_mₑ": {"in the ab plane": 16, "along c": 23}, "hole_density_of_states_mass_mₑ": 39, "effective_density_of_valence_states_at_300_K_per_cm3": 6e+21, "valence_top_at": "near k = (0.41, −0.37, 0.22)", "distance_to_the_next_valence_band_eV": 0.0}, "ground_state": {"method": "r²SCAN", "program": "dft", "energy_above_hull_meV_per_atom": 0, "magnetic_order": "none"}, "notes_on_the_results": {"notes": ["HSE06 puts the valence top near k = (0, 0, 0.5), so the holes' masses may differ from these."], "on_the_method": {"known_error": "We have no test on bands as narrow as its electrons' and holes', whose masses depend strongly on the functional, and whose real carriers often hop as small polarons."}}, "run_times": {"this_property": ["r²SCAN single point with band energies, 3 runs (8 atoms, 81 k-points): from 3 s (bands at 1 k-point) to 21 s (bands at 123 k-points) on 4 vCPUs, summing to 29 s.", "r²SCAN single point with band energies, 3 runs (8 atoms, 81 k-points): from 5 s (bands at 296 k-points) to 14 s (bands at 320 k-points) on 16 vCPUs, summing to 24 s.", "BoltzTraP2, band interpolation and Boltzmann transport (8 atoms, 11 bands, 438 irreducible k-points): 12 s on 4 vCPUs (AMD EPYC).", "Together these used 9.1 vCPU-minutes."]}}